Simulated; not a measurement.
{"formula": "LuICl2", "space_group": "C2/m", "property": "Bader charges", "method": {"name": "r²SCAN+rVV10, with Bader's analysis of the density", "program": "our DFT code", "known_error": "In our tests on over 100 crystals, our DFT code's and VASP's mean charges of an element differed by 0.01 e in the median, and by about 0.3 e at most, in perchlorates, where our DFT code's match a calculation with all the electrons."}, "notes": ["A Bader charge is not an oxidation state: in a salt it's usually smaller, and in an alloy it also counts how the atoms share the space.", "Our own script averages the atoms' charges, and gives any maximum of the density on a bond between two like atoms of a non-metal or metalloid to those atoms.", "The values leave out spin–orbit coupling.", "The remaining notes are on the crystal's structure and ground state.", "The gap of a halide in r²SCAN+rVV10 is typically 25 to 35% too narrow, by our tests.", "With spin–orbit coupling a gap in r²SCAN+rVV10 is usually too narrow, so it needn't be nearer the real one than the gap without."], "structure": {"cell": {"a": 6.582, "b": 12.537, "c": 6.434, "beta": 100.98}, "sites": [["Lu", "4g", 0, 0.1694, 0], ["I", "4i", 0.221, 0, 0.2754], ["Cl", "8j", 0.2211, 0.3122, 0.2309]], "relaxed_in": "r²SCAN+rVV10", "starting_structure": "a guess, made by putting other elements into another crystal's structure, and relaxing or resizing it with learned potentials"}, "values": {"mean_charges_e": {"Lu": 2.07, "I": -0.62, "Cl": -0.72}, "mean_basin_volumes_Å3": {"Lu": 13.8, "I": 49.9, "Cl": 32.7}}, "ground_state": {"method": "r²SCAN+rVV10", "program": "our DFT code", "energy_above_hull_meV_per_atom": 4, "magnetic_order": "none"}, "run_times": {"this_property": ["Our DFT code, r²SCAN+rVV10 single point with Bader charges (8 atoms, 160 k-points): 47 s on 4 vCPUs (Intel Xeon)."]}}